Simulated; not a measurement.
{"formula": "Ra6Se5S", "space_group": "C2/m", "property": "orbital make-up of the electronic states", "method": {"name": "r²SCAN+rVV10, with Löwdin's projections of the states", "program": "our DFT code", "known_error": "In our tests on 61 crystals, our DFT code and VASP agreed within 0.05 eV on a centre and 1 point on a share nine times in ten, but another choice of orbitals often changes a share by 10 to 60% of itself, and typically moves a centre by 0.1 eV, or by 0.3 for an early metal's d and 0.7 for a metal's p."}, "notes": ["Our DFT code projects the states on free atoms' orbitals, made orthogonal by Löwdin's method, and our own script averages over energy, so counts and shares are approximate.", "A shell's centre is the mean energy of the middle 80% of its filled states, over all its element's atoms, and its marks are the means around their 10% and 90% points. Its count includes its share of the bonds, so a formally empty shell has one too.", "Energies are from the valence-band top, and states are counted down to −17 eV. A shell may have gaps between its marks, so its centre is a mean and needn't be a level. Weight in a distant band can pull a mark far out, and the centre too.", "The shares of the highest filled and the lowest empty state are means over any states that are degenerate with them. Those within 0.3 eV can differ, since a flatter band nearby can outweigh that state.", "The rest of the states lies in shells that aren't named, such as most elements' outer s, or in no orbital, as between the atoms. Most metals' empty p shells aren't projected on, so their neighbours' counts and shares take in part of that weight.", "The empty d shell of Ra is projected on for the shares, and not for the counts.", "The d shell of Ra is wide enough to take in part of the neighbours' states, so its weight in the filled states can be too high.", "These states are calculated without spin–orbit coupling, which would split Se 4p.", "The remaining notes are on the crystal's structure and ground state.", "Nearly all the compounds of Ra from which the hull is built are copies of like elements' compounds, so a missing competing phase is likelier than usual.", "The gap in r²SCAN+rVV10 is typically 20 to 30% too narrow, by our tests.", "With spin–orbit coupling a gap in r²SCAN+rVV10 is usually too narrow, so it needn't be nearer the real one than the gap without."], "values": {"filled_shells": {"Se 4p": {"electrons_per_atom": 5.5, "centre_eV": -0.66, "lower_mark_eV": -1.4, "upper_mark_eV": -0.2}, "S 3p": {"electrons_per_atom": 5.5, "centre_eV": -0.8, "lower_mark_eV": -1.5, "upper_mark_eV": -0.3}}, "shares_within_0.3_eV_of_the_valence_band_top_percent": {"Se 4p": 81, "Ra 6d": 8, "S 3p": 6, "the rest": 5}, "shares_within_0.3_eV_of_the_conduction_band_bottom_percent": {"Ra 6d": 96, "Se 4p": 2, "the rest": 2}, "shares_of_the_highest_filled_state_percent": {"Se 4p": 88, "S 3p": 8, "the rest": 4}, "shares_of_the_lowest_empty_state_percent": {"Ra 6d": 99, "the rest": 1}}, "structure": {"cell": {"a": 8.29, "b": 14.359, "c": 8.289, "beta": 109.48}, "sites": [["Ra", "4i", 0.2544, 0, 0.7467], ["Ra", "8j", 0.2465, 0.336, 0.7475], ["Se", "2a", 0, 0, 0], ["Se", "4g", 0, 0.3322, 0], ["Se", "4h", 0, 0.1665, 0.5], ["S", "2d", 0, 0.5, 0.5]], "relaxed_in": "r²SCAN+rVV10", "starting_structure": "a guess, made by putting other elements into another crystal's structure, with its cell estimated from like compounds, by learned potentials and a fit to DFT's volumes"}, "ground_state": {"method": "r²SCAN+rVV10", "program": "our DFT code", "energy_above_hull_meV_per_atom": 3, "magnetic_order": "none"}, "run_times": {"this_property": ["Our DFT code, r²SCAN+rVV10 single point with density of states, 2 runs (12 atoms, 4×4×4 k-mesh, 448-point k-mesh for the density of states): 1.7 to 2.1 min each on 16 vCPUs (Intel Xeon).", "Of these, the runs added for the analysis of the shells (methods run: r²SCAN+rVV10) used 27 vCPU-minutes.", "Of these, the runs added for the analysis of the band edges (methods run: r²SCAN+rVV10) used 34 vCPU-minutes.", "A calculation may also rest on runs that weren't added for it."]}}